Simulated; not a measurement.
{"formula": "Sr5Ta5O17", "space_group": "Pnnm", "property": "Bader charges", "method": {"name": "r²SCAN, with Bader's analysis of the density", "program": "our DFT code", "known_error": "In our tests on over 100 crystals, our DFT code's and VASP's mean charges of an element differed by 0.01 e in the median, and by about 0.3 e at most, in perchlorates, where our DFT code's match a calculation with all the electrons."}, "notes": ["Sites are numbered by element in the order of the structure's list, and are given only where an element's atoms differ by 0.05 e or more.", "A Bader charge is not an oxidation state: in a salt it's usually smaller, and in an alloy it also counts how the atoms share the space.", "Our own script averages the atoms' charges, and gives any maximum of the density on a bond between two like atoms of a non-metal or metalloid to those atoms.", "Electrons between the atoms, as in an electride, count as an atom's unless the density has a maximum there.", "The values leave out spin–orbit coupling."], "caution": "The crystal's structure or ground state is in some doubt; see the notes after the results.", "values": {"mean_charges_e": {"Sr": 1.65, "Ta": 2.92, "O": -1.34}, "charges_of_unlike_sites_e": {"Ta1": 2.8, "Ta2": 2.98, "Ta3": 2.92, "O1": -1.37, "O2": -1.36, "O3": -1.31, "O4": -1.34, "O5": -1.39, "O6": -1.32, "O7": -1.3, "O8": -1.39, "O9": -1.34}, "mean_basin_volumes_Å3": {"Sr": 16.6, "Ta": 9.3, "O": 14.3}}, "structure": {"cell": {"a": 5.676, "b": 32.953, "c": 3.99}, "sites": [["Sr", "2a", 0, 0, 0], ["Sr", "4g", 0.0194, 0.2194, 0], ["Sr", "4g", 0.4913, 0.0901, 0], ["Ta", "2c", 0, 0.5, 0], ["Ta", "4g", 0.0073, 0.3245, 0], ["Ta", "4g", 0.5013, 0.5887, 0], ["O", "2d", 0, 0.5, 0.5], ["O", "4g", -0.003, 0.0835, 0], ["O", "4g", 0.2221, 0.716, 0], ["O", "4g", 0.2208, 0.3779, 0], ["O", "4g", 0.2363, 0.5451, 0], ["O", "4g", 0.2545, 0.6277, 0], ["O", "4g", 0.2576, 0.2883, 0], ["O", "4g", 0.2725, 0.4612, 0], ["O", "4g", 0.5001, 0.8321, 0]], "relaxed_in": "r²SCAN", "starting_structure": "a guess, made by putting other elements into another crystal's structure, and relaxing or resizing it with learned potentials"}, "ground_state": {"method": "r²SCAN", "program": "our DFT code", "energy_above_hull_meV_per_atom": 8, "magnetic_order": "none"}, "notes_on_the_results": {"notes": ["The remaining notes are on the crystal's structure and ground state.", "The ground state's Fermi level lies about 0.4 eV above a gap of about 3.3 eV, with 2 electrons between them for every 54 atoms. A functional without exact exchange, or a high symmetry, can spread out a carrier that the real crystal traps."]}, "run_times": {"this_property": ["Our DFT code, r²SCAN single point with Bader charges (54 atoms, 126 k-points): 1.7 min on 16 vCPUs (AMD EPYC)."]}}